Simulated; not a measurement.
{"reaction": "NiCp2 + PH3 → Ni(PH2)Cp + CpH", "what": "Protolysis in the gas: the PH2 of PH3 takes the place of Cp on Ni, and that leaves with its H.", "abbreviations": {"CpH": "cyclopentadiene, C5H6", "Cp": "cyclopentadienyl, C5H5"}, "about": "One reaction of two uncharged molecules in the gas. The first is a precursor for atomic layer or chemical vapour deposition, a fragment of one or the product of its earlier exchanges, and the other a co-reactant, etchant, by-product or radical that it may meet. Such reactions run where doses overlap, and are only analogues of those on a surface. The reaction was listed by rule, so the same pair may react faster in another way, and its molecules may never have been made. Each is taken as a monomer, though some, such as BH3 and many of Al's, dimerise. Formulas show which atoms are joined, and no multiple bonds.", "method": {"program": "PySCF 2.15.1, in Gaussian basis sets with density fitting. Elements beyond Kr have scalar-relativistic core potentials, and lighter ones no relativity.", "search": "The learned potential OrbMol-v2 searched each molecule's shapes, conformers and spins. It sought the path from random guesses with the bonds half made, and by drawing the free molecules together, and followed each saddle down on both sides. Isomers of one complex are taken to interconvert freely.", "structures": "The lowest few forms of each molecule and the lowest path's saddles were relaxed in ωB97X-D3(BJ), in def2-TZVP with def2-SVP on C and H. So were that path's intermediates, and the reactants' complex and the deepest one where the potential binds them by over 34 kJ/mol, in one whole spin. That functional also gave the harmonic vibrations (by finite differences), the dipoles, the Mayer bond orders and the Hirshfeld charges, whose free atoms are spherical, spin-restricted Hartree–Fock ones.", "energies": "Single points on those structures in def2-TZVPD, with no counterpoise correction. ωB97M-V is the main method, and each molecule has the spin that is lowest in it. Open shells are unrestricted, and so is a singlet saddle, pair's complex or molecule with a partly filled d shell, where ωB97X-D3(BJ) finds that lower. Those states were tested for stability only in that functional, from which the others start. The d⁰ molecules of Cr, Ru and Os were tested too, unless a doubt says otherwise, but are taken as open shells only where all four functionals prefer that by 8 kJ/mol or more, since exact exchange favours it. Other singlet molecules are restricted and untested. r²SCAN has no exact exchange, and usually puts barriers too low. Spin–orbit coupling is left out, but for the levels of free O, OH and halogen atoms, which are from separate first-order PBE0 runs in our DFT code.", "thermal_terms": "Ideal gases at 1 bar, of rigid rotors with unscaled harmonic vibrations, each in one conformer. The entropy of modes under about 100 cm⁻¹ is damped by Grimme's formula. All the methods share these terms.", "rates": "Transition-state theory from the free reactants over each saddle, with Eckart's tunnelling. That is in series with their meeting, as hard spheres 5 Å across, and with the products' parting, by detailed balance with such a meeting (or for a single product, with its falling apart at kT/h). They're forward rates, in the limit of high pressure, with any complex in a steady state. An error of 10 kJ/mol changes one eightfold at 300 °C. The shared entropies' error can be tenfold too, and isn't in the spread."}, "known_errors": ["Against measurements on small molecules, ωB97M-V missed three of our five marks. Its reaction enthalpies are off by 7 kJ/mol on average (8%) in 27 cases with no transition metal, which passed, and by 20 (24%) in 14 with one, which missed. Its 16 rates of abstraction are off threefold on average, which passed. Its 12 other rates are off twentyfold, and their changes between like cases by 106%, which missed. The worst are its only two of transition metals: Ti(NMe2)4 with NH3 is ten million times too slow, for no known reason, and Fe(CO)4 with H2, which changes spin, 20,000 times too fast. Its 20 activation energies are off by 7 kJ/mol (42%), which missed. In that order CCSD(T), which lacks that Ti case, is off by 6%, 16%, elevenfold, eightfold and 21%. Four more cases have no calculated rate. Nearly all the rates are of silanes and germanes, and none is of Mo, W, Ru, Rh or Ir, nor of an exchange between centres, a silylation, an addition to an oxo or a transfer of O.", "In 47 random cases with a rate, most of them small, a separate search from other random starts gave one over ten times higher in 1 (2%), by 300,000 times, and over ten times lower in 2.", "DFT refines only the potential's lowest saddle for a stage, unless that fails. "], "molecules": {"NiCp2": {"spin": "triplet", "other_spins_over_it_kJ_mol": {"singlet, as one determinant that mixes spins (⟨S²⟩ is 1.01 in ωB97M-V), so the pure spin's gap can be twice this": {"ωB97M-V": 43.0, "PW6B95-D3(BJ)": 38.5, "PBE0-D3(BJ)": 39.2, "r²SCAN-D4": 33.5}}, "reacting_bonds": ["Ni–C 2.19 Å, order 0.37; summed over that group's 5 donor atoms, 1.87"], "charges_e": ["Ni +0.23"], "dipole_D": 0.0, "symmetry_number": 10}, "PH3": {"spin": "singlet", "reacting_bonds": ["H–P 1.42 Å, order 0.98"], "dipole_D": 0.72, "symmetry_number": 3}, "Ni(PH2)Cp": {"spin": "triplet", "other_spins_over_it_kJ_mol": {"singlet, as one determinant that mixes spins (⟨S²⟩ is 0.69 in ωB97M-V), so the pure spin's gap can be twice this": {"ωB97M-V": 38.9, "PW6B95-D3(BJ)": 34.6, "PBE0-D3(BJ)": 35.9, "r²SCAN-D4": 17.5}}, "reacting_bonds": ["Ni–P 2.24 Å, order 1.03"], "charges_e": ["Ni +0.22"], "dipole_D": 3.11, "symmetry_number": 1}, "CpH": {"spin": "singlet", "reacting_bonds": ["H–C 1.11 Å, order 0.92"], "dipole_D": 0.49, "symmetry_number": 2}}, "reaction_enthalpy_at_298_K_kJ_mol": {"ωB97M-V": 119.0, "PW6B95-D3(BJ)": 121.4, "PBE0-D3(BJ)": 108.5, "r²SCAN-D4": 117.7, "range": "12.9 kJ/mol, 11% of their mean size", "signs": "agree"}, "of_which_zero_point_kJ_mol": 5.6, "reaction_entropy_at_298_K_J_mol_K": 58.6, "ωB97M-V_reaction_free_energy_at_1_bar_kJ_mol": {"100 °C": 97.3, "200 °C": 91.5, "300 °C": 85.9, "400 °C": 80.2}, "paths": [{"whole_spin": "triplet", "tries": 192, "path": "The lowest that one search found. A lower one may exist.", "another_search": "Those tries were in two searches, and the other's path is 0.1 powers of ten slower at 300 °C in ωB97M-V.", "stages": [{"saddle_between": "the reactants' complex and the products' complex, by descents on the potential, whose saddle is like this one", "imaginary_mode_cm-1": "1190i", "enthalpy_over_the_free_reactants_at_298_K_kJ_mol": {"ωB97M-V": 137.2, "PW6B95-D3(BJ)": 131.8, "PBE0-D3(BJ)": 104.2, "r²SCAN-D4": 100.4, "range": "36.8 kJ/mol, 31% of their mean size", "signs": "agree"}, "of_which_zero_point_kJ_mol": -3.9, "entropy_at_298_K_J_mol_K": -124.4, "parting": ["Ni–C 2.41 Å, order 0.25; summed over that group's 5 donor atoms, 0.64", "H–P 1.77 Å, order 0.42"], "forming": ["Ni–P 2.27 Å, order 0.81", "H–C 1.35 Å, order 0.48"], "charge_on_the_first_reactants_atoms_e": 0.01, "spin_on_them": 1.85, "structure_Å": "Ni 0.00 0.00 0.00; C -0.76 -1.36 -1.55; H -0.62 -1.18 -2.61; C 0.12 -2.09 -0.70; H 1.06 -2.55 -0.99; C -0.44 -2.09 0.61; H 0.01 -2.55 1.50; C -1.67 -1.37 0.57; H -2.32 -1.17 1.42; C -1.86 -0.91 -0.76; H -2.70 -0.31 -1.11; C 2.55 1.70 -0.56; H 3.53 1.37 -0.21; C 1.70 1.00 -1.39; H 1.93 0.06 -1.90; C 0.50 1.80 -1.60; H -0.33 1.56 -2.27; C 0.65 2.99 -0.90; H -0.08 3.80 -0.84; C 1.89 2.92 -0.15; H 2.41 3.80 0.25; P 0.38 1.22 1.88; H 1.01 0.49 2.91; H -0.79 1.60 2.55; H 1.33 2.41 0.97"}], "lowest_complexes_found": [{"what": "the reactants' complex", "enthalpy_over_the_free_reactants_at_298_K_kJ_mol": {"ωB97M-V": -5.0, "PW6B95-D3(BJ)": -6.8, "PBE0-D3(BJ)": -5.7, "r²SCAN-D4": -3.5, "range": "3.3 kJ/mol, of values near zero", "signs": "agree"}, "entropy_at_298_K_J_mol_K": -91.9, "parting": ["Ni–C 2.20 Å, order 0.37; summed over that group's 5 donor atoms, 1.86", "H–P 1.42 Å, order 0.98"], "forming": ["Ni–P 4.30 Å, order 0.00", "H–C 3.28 Å, order 0.00"], "charge_on_the_first_reactants_atoms_e": -0.01, "spin_on_them": 2.0}, {"what": "the products' complex", "enthalpy_over_the_free_reactants_at_298_K_kJ_mol": {"ωB97M-V": 78.9, "PW6B95-D3(BJ)": 84.7, "PBE0-D3(BJ)": 69.9, "r²SCAN-D4": 73.3, "range": "14.8 kJ/mol, 19% of their mean size", "signs": "agree"}, "entropy_at_298_K_J_mol_K": -109.8, "parting": ["Ni–C 2.53 Å, order 0.20; summed over that group's 5 donor atoms, 0.36", "H–P 4.88 Å, order 0.00"], "forming": ["Ni–P 2.26 Å, order 1.00", "H–C 1.10 Å, order 0.91"], "charge_on_the_first_reactants_atoms_e": 0.2, "spin_on_them": 1.82}]}], "rates": {"°C": [100, 200, 300, 400], "log10_rate_constant_cm3_per_molecule_and_s": {"ωB97M-V": [-31.8, -27.8, -25.1, -23.2], "PW6B95-D3(BJ)": [-31.1, -27.2, -24.6, -22.7], "PBE0-D3(BJ)": [-27.6, -24.4, -22.2, -20.7], "r²SCAN-D4": [-27.1, -23.9, -21.9, -20.4], "range": [4.7, 3.9, 3.2, 2.8]}, "ωB97M-V_log10_chance_per_collision": [-22.4, -18.4, -15.8, -13.9], "ωB97M-V_limited_at_300_°C_by": "a saddle", "ωB97M-V_tunnelling_factor_at_the_highest_saddle": [2.4, 1.7, 1.4, 1.3]}, "run_times": ["search over shapes, conformers and spins, with the learned potential OrbMol-v2, 4 runs (4 to 21 atoms): 14 to 137 s each on 4 vCPUs (AMD EPYC, Intel Xeon).", "ωB97X-D3(BJ) relaxations and vibrations, and single points in four functionals, in PySCF, 2 runs (14 to 21 atoms): 3,511 to 5,911 s each on 8 vCPUs (AMD EPYC, Intel Xeon).", "ωB97X-D3(BJ) relaxations and vibrations, and single points in four functionals, in PySCF, 2 runs (4 to 11 atoms): 21 to 154 s each on 4 vCPUs (AMD EPYC).", "search for a reaction's path, with the learned potential OrbMol-v2, 2 runs (25 atoms): 998 to 1,754 s each on 16 vCPUs (AMD EPYC).", "ωB97X-D3(BJ) saddle search and vibrations, and single points in four functionals, in PySCF, 2 runs (25 atoms): 4,627 to 6,417 s each on 8 vCPUs (AMD EPYC, Intel Xeon).", "ωB97X-D3(BJ) relaxation of a complex, its vibrations, and single points in four functionals, in PySCF, 2 runs (25 atoms): 5,257 to 7,353 s each on 8 vCPUs (AMD EPYC, Intel Xeon)."]}